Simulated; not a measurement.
{"series": "Ordered monolayers: R = 11-hydroxyundecyl; bare anatase TiO₂(101); 2.58 molecules per nm²", "what_changes": "the head", "about": "These values are gathered from the members' own records, and the series may have further members that aren't given here. A pair of members is compared in the methods that have both. The methods disagree on it if two put it in opposite orders, each by more than any stated margin, and it's otherwise too close to tell if one is within that margin. Signs are counted likewise. A percentage is null where the mean size is within the margin. Agreement between methods doesn't show that they're right.", "quantities": [{"quantity": "the energy of the equation, per molecule, in eV", "methods_and_checks": ["Plane-wave PAW DFT in VASP 6.6.1, at 0 K with no vibrations. rev-vdW-DF2 relaxed the structures, and r²SCAN+rVV10, optB88-vdW and BEEF-vdW are single points on those. These calculations missed our marks against measured monolayers, as their changes of work function are off by 69 to 87%, mostly too negative, and their energies are unchecked. A second, harder search of 55 random layers found a packing over 0.1 eV lower for 3 of them, by up to 0.3 eV (16%). It moved their changes of work function, which depend strongly on the packing, by about 0.14 eV (12%) on average, and by up to 1.6 eV."], "members": [{"member": "R–COOH → RCOO* + H*", "rev-vdW-DF2": -2.19, "r²SCAN+rVV10": -2.41, "optB88-vdW": -2.72, "BEEF-vdW": -1.7}, {"member": "R–PO(OH)₂ → RPO₃H* + H*", "rev-vdW-DF2": -3.1, "r²SCAN+rVV10": -3.42, "optB88-vdW": -3.66, "BEEF-vdW": -2.37}, {"member": "R–SH → RS* + H*", "note": "Protons moved as it relaxed. In each cell the molecules have given none to the face, where by the equation they give 1. The values are of the relaxed structure.", "rev-vdW-DF2": -1.73, "r²SCAN+rVV10": -1.83, "optB88-vdW": -2.2, "BEEF-vdW": -1.36}], "agreement": {"margin": 0.1, "all methods": {"on_each_member's_sign": {"agree": 3, "disagree": 0}, "on_each_pair's_order": {"agree": 3, "disagree": 0}}, "r²SCAN+rVV10 against rev-vdW-DF2": {"on_each_member's_sign": {"agree": 3, "disagree": 0}, "on_each_pair's_order": {"agree": 3, "disagree": 0}, "mean_difference": -0.213, "mean_absolute_difference_as_percent_of_the_mean_size": 9.1, "mean_absolute_difference_in_changes_between_members_as_percent_of_their_mean_size": 16.1}, "optB88-vdW against rev-vdW-DF2": {"on_each_member's_sign": {"agree": 3, "disagree": 0}, "on_each_pair's_order": {"agree": 3, "disagree": 0}, "mean_difference": -0.52, "mean_absolute_difference_as_percent_of_the_mean_size": 22.2, "mean_absolute_difference_in_changes_between_members_as_percent_of_their_mean_size": 6.6}, "BEEF-vdW against rev-vdW-DF2": {"on_each_member's_sign": {"agree": 3, "disagree": 0}, "on_each_pair's_order": {"agree": 3, "disagree": 0}, "mean_difference": 0.53, "mean_absolute_difference_as_percent_of_the_mean_size": 22.6, "mean_absolute_difference_in_changes_between_members_as_percent_of_their_mean_size": 26.3}}}, {"quantity": "the change of work function, in eV", "methods_and_checks": ["Plane-wave PAW DFT in VASP 6.6.1, at 0 K with no vibrations. rev-vdW-DF2 relaxed the structures, and r²SCAN+rVV10, optB88-vdW and BEEF-vdW are single points on those. These calculations missed our marks against measured monolayers, as their changes of work function are off by 69 to 87%, mostly too negative, and their energies are unchecked. A second, harder search of 55 random layers found a packing over 0.1 eV lower for 3 of them, by up to 0.3 eV (16%). It moved their changes of work function, which depend strongly on the packing, by about 0.14 eV (12%) on average, and by up to 1.6 eV."], "members": [{"member": "R–COOH → RCOO* + H*", "rev-vdW-DF2": -1.26, "r²SCAN+rVV10": -1.26, "optB88-vdW": -1.26, "BEEF-vdW": -1.19}, {"member": "R–PO(OH)₂ → RPO₃H* + H*", "rev-vdW-DF2": -0.79, "r²SCAN+rVV10": -0.76, "optB88-vdW": -0.78, "BEEF-vdW": -0.73}, {"member": "R–SH → RS* + H*", "note": "Protons moved as it relaxed. In each cell the molecules have given none to the face, where by the equation they give 1. The values are of the relaxed structure.", "rev-vdW-DF2": -1.65, "r²SCAN+rVV10": -1.67, "optB88-vdW": -1.66, "BEEF-vdW": -1.64}], "agreement": {"margin": 0.3, "all methods": {"on_each_member's_sign": {"agree": 3, "disagree": 0}, "on_each_pair's_order": {"agree": 3, "disagree": 0}}, "r²SCAN+rVV10 against rev-vdW-DF2": {"on_each_member's_sign": {"agree": 3, "disagree": 0}, "on_each_pair's_order": {"agree": 3, "disagree": 0}, "mean_difference": 0.00333, "mean_absolute_difference_as_percent_of_the_mean_size": 1.4, "mean_absolute_difference_in_changes_between_members_as_percent_of_their_mean_size": 5.8}, "optB88-vdW against rev-vdW-DF2": {"on_each_member's_sign": {"agree": 3, "disagree": 0}, "on_each_pair's_order": {"agree": 3, "disagree": 0}, "mean_difference": 0.0, "mean_absolute_difference_as_percent_of_the_mean_size": 0.5, "mean_absolute_difference_in_changes_between_members_as_percent_of_their_mean_size": 2.3}, "BEEF-vdW against rev-vdW-DF2": {"on_each_member's_sign": {"agree": 3, "disagree": 0}, "on_each_pair's_order": {"agree": 3, "disagree": 0}, "mean_difference": 0.0467, "mean_absolute_difference_as_percent_of_the_mean_size": 3.8, "mean_absolute_difference_in_changes_between_members_as_percent_of_their_mean_size": 7.0}}}]}